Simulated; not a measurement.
{"formula": "ScPt3Al2", "space_group": "P6_3/mmc", "property": "plasma frequency and Fermi velocity", "method": {"name": "r²SCAN", "program": "The DFT code and BoltzTraP2 26.3.1", "known_error": "In our tests on 28 metals, its plasma frequencies missed the measured ones by 13% in the median and were mostly too high, most of all in the magnets Fe and FeSn, at 1.7 and 2.6 times the measured."}, "notes": ["BoltzTraP2 interpolated the bands from 260 irreducible k-points. The sums over the Fermi surface are at 300 K, without spin–orbit coupling. The plasma frequency is Drude's, unscreened. All electrons are taken to have one mean free path λ, which isn't calculated. Correlations that make electrons heavier are left out."], "values": {"plasma_frequency_eV": 4.23, "rms_fermi_velocity_1e5_m_per_s": 6.68, "resistivity_times_mean_free_path_1e-16_ohm_m2": 19.6, "lowest_plasma_frequency_eV": 3.15, "highest_plasma_frequency_eV": 4.68, "resistivity_times_mean_free_path_along_best_axis_1e-16_ohm_m2": 16.6, "resistivity_times_mean_free_path_along_worst_axis_1e-16_ohm_m2": 30.8}, "structure": {"cell": {"a": 4.272, "c": 12.106}, "sites": [["Sc", "2b", 0, 0, 0.25], ["Pt", "2a", 0, 0, 0], ["Pt", "4f", "1/3", "2/3", 0.1316], ["Al", "4f", "1/3", "2/3", 0.5809]], "relaxed_in": "r²SCAN", "starting_structure": "a guess, made by putting other elements into another crystal's structure, and relaxing or resizing it with learned potentials"}, "ground_state": {"method": "r²SCAN", "program": "dft", "energy_above_hull_meV_per_atom": 0, "magnetic_order": "none"}, "notes_on_the_results": {"notes": ["The plasma frequency is 4.68 eV in the ab plane and 3.15 along c, with a root mean square of 4.23. On their own k-mesh, these sums have 0.24 states per eV and atom at the Fermi level.", "The resistivity times λ is 16.6 × 10⁻¹⁶ Ω m² in the ab plane and 30.8 along c, with a harmonic mean of 19.6."]}, "run_times": {"this_property": ["r²SCAN single point with band energies (12 atoms, 324 k-points, bands at 48 k-points): 17 s on 4 vCPUs (AMD EPYC).", "r²SCAN single point with band energies, 4 runs (12 atoms, 324 k-points): from 9 s (bands at 108 k-points) to 13 s (bands at 320 k-points) on 16 vCPUs (AMD EPYC), summing to 46 s.", "BoltzTraP2, band interpolation and Boltzmann transport, 3 runs (12 atoms, 7 bands): from 11 s (48 irreducible k-points) to 13 s (108 irreducible k-points) on 4 vCPUs (AMD EPYC), summing to 36 s.", "Together these used 16 vCPU-minutes."]}}